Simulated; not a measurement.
{"material": "Pnnm OsSb₂(010) on F-43m InP(110)", "family": "junctions of semiconductors and insulators", "design": {"substrate": "InP", "film": "OsSb2", "fit": 1}, "method": "One abrupt interface between two stoichiometric slabs in vacuum, at 0 K, with the film strained to the substrate. Indices are on the axes of each space group's standard setting. Each crystal was relaxed beforehand in r²SCAN+rVV10 in VASP. The learned potential PET-MAD ranked its faces and endings, and with D3 chose the arrangement, and but for magnetic metals and some other magnets set the film's thinning and inner displacements and each slab's far face, which DFT holds as they are. r²SCAN+rVV10 in our DFT code (PAW, 480 eV, dipole correction) relaxed up to 6 Å on each side of the interface, and the same atoms of each slab alone, for up to three pairs of endings. The values are those of the pair with the highest work of separation less the cost of its two cuts, which is the potential's less what the bare slabs gain in DFT. Band edges are those of the unstrained bulk crystals in HSE06, plus any spin–orbit shift from r²SCAN in VASP, lined up by the atoms' potentials in each slab's middle, and followed to the interface along any field there.", "check_against_measurements": {"summary": "The valence offsets were compared with published measurements on 103 pairs, whatever face was measured, and the conduction offsets on 40, many of them derived from measured gaps. They were 0.91 and 0.93 eV off (root mean square). Half of the valence offsets were within 0.38 eV, but 19 missed by over 1 eV, and the worst by 3.9 eV. Sorted afterwards, those with a face that is said to be made neutral by a partly filled plane, or with a warning of a field, did no better than predicting no change, and those with a gap of over 6 eV were about 1.2 eV off. The work and the dipole are unchecked. About a fifth of the library was added after this comparison: most of its magnets, ordered alloys and semimetals, every crystal of over 24 atoms, and those with Pr, Nd or a noble gas.", "properties": {"valence offset": {"bar": "missed, with a mean error in a change of 0.92 eV, against a bar of 0.35 and 1.76 for predicting no change", "least_change_taken_as_resolved": "0.95 eV"}, "conduction offset": {"bar": "missed, with a mean error in a change of 0.70 eV, against a bar of 0.35 and 1.42 for predicting no change", "least_change_taken_as_resolved": "0.95 eV"}}}, "known_limit": "Our DFT code often warns that a k-mesh, which is shifted off Γ, lacks the crystal's symmetry. For 107 bulk crystals with that warning, the HSE06 gaps were within 0.1 eV of VASP's. Its effect on the slabs is untested.", "warnings": ["Nothing tests how far the two crystals would react in time, or whether this interface could be grown. Other faces, endings or oxygen contents can give very different values."], "substrate": {"formula": "InP", "space_group": "F-43m", "lattice_lengths_A": [5.886, 5.886, 5.886], "face": "(110)", "cells_in_the_ending": 1, "outer_planes_before_relaxing": "InP, InP at 2.1 Å", "on_the_relaxed_bare_face": "each element's outermost atom lies at a depth of 0.0 Å for P and 0.7 Å for In", "hse06_gap_eV": 1.38, "r2scan_rvv10_gap_without_spin_orbit_coupling_eV": 1.06, "spin_orbit_coupling_included": true, "bare_ionisation_energy_eV": 5.62, "bare_electron_affinity_eV": 4.24}, "film": {"formula": "OsSb2", "space_group": "Pnnm", "lattice_lengths_A": [5.95, 6.703, 3.226], "face": "(010)", "cells_in_the_ending": 1, "outer_planes_before_relaxing": "Sb, Os at 0.9 Å, Sb at 1.9 Å", "on_the_relaxed_bare_face": "each element's outermost atom lies at a depth of 0.0 Å for Sb and 1.2 Å for Os", "note": "The lattice lengths are the unstrained crystal's, and the bare levels the strained film's.", "hse06_gap_eV": 0.88, "r2scan_rvv10_gap_without_spin_orbit_coupling_eV": 0.51, "spin_orbit_coupling_included": true, "bare_ionisation_energy_eV": 5.48, "bare_electron_affinity_eV": 4.59}, "fit": "4 cells of OsSb₂(010) on 3 of InP(110), with [100] along [001], in 73.5 Å² and 150 atoms; the film is strained by −1.1% and −3.2% in the plane and +1.0% along its normal", "values": {"valence_offset_eV": 0.14, "conduction_offset_eV": -0.36, "work_of_separation_J_per_m2": 1.36, "shortest_distance_across_A": 2.46, "interface_dipole_eV": -0.0, "alignment": "between types I and II, as the two valence edges are nearly level"}, "standard_errors": {}, "definitions": {"valence_offset_eV": "The film's valence edge less the substrate's.", "conduction_offset_eV": "The film's conduction edge less the substrate's.", "work_of_separation_J_per_m2": "The energy to part the interface into two relaxed slabs, with the film still strained.", "shortest_distance_across_A": "The shortest distance between an atom of the substrate and one of the film.", "interface_dipole_eV": "How far joining raises the film's levels against the substrate's, from where a common vacuum level puts them."}, "search": ["the learned potential PET-MAD, with D3's dispersion, relaxed 32 placings, and has a work of separation of 1.50 J/m² for this one", "InP ends, before relaxing and in one cell of its face, in InP, InP at 2.1 Å", "OsSb₂ ends, before relaxing and in one cell of its face, in Sb, Os at 0.9 Å, Sb at 1.9 Å"], "other_endings": [], "bonding": "shortest distance across 2.46 Å (Os–P, the film's atom first); contacts within 1.17 times their covalent radii and 0.7 Å of both atoms' shortest: Os–P 4.1 per nm² at 2.46–2.52 Å, Sb–In 5.4 per nm² at 2.83–3.12 Å", "structure": {"cell_A": [[0.0, 5.886, 0.0], [-12.486, 0.0, 0.0], [0.0, 0.0, 60.48]], "symbols": "In P In P In P In P In P In P In P In P In P In P In P In P In P In P In P In P In P In P In P In P In P In P In P In P In P In P In P In P In P In P In P In P In P Sb Os Sb Sb Os Sb Sb Os Sb Sb Os Sb Sb Os Sb Sb Os Sb Sb Os Sb Sb Os Sb Sb Os Sb Sb Os Sb Sb Os Sb Sb Os Sb Sb Os Sb Sb Os Sb Sb Os Sb Sb Os Sb Sb Os Sb Sb Os Sb Sb Os Sb Sb Os Sb Sb Os Sb Sb Os Sb Sb Os Sb Sb Os Sb Sb Os Sb Sb Os Sb Sb Os Sb Sb Os Sb", "substrate_atoms": 66, "positions_from_the_learned_potential_A": [[-8.33, 5.47, 8.37], [-6.24, 4.23, 7.71], [-6.24, 2.93, 9.93], [-8.32, 1.47, 10.03], [-8.32, 5.87, 12.13], [-6.24, 4.38, 12.07], [-6.24, 2.94, 14.17], [-8.32, 1.47, 14.17], [-8.32, 0.0, 16.25], [-6.24, 4.41, 16.25], [-6.24, 2.94, 18.33], [-8.32, 1.47, 18.33], [-8.32, 0.0, 20.41], [-6.24, 4.41, 20.41], [-6.24, 2.94, 22.5], [-8.32, 1.47, 22.5], [-8.36, 5.81, 24.48], [-6.25, 4.41, 24.59], [-6.25, 2.97, 26.73], [-8.33, 1.55, 26.41], [-8.23, 5.85, 28.3], [-6.26, 4.41, 28.88], [-4.16, 5.47, 8.37], [-2.08, 4.23, 7.71], [-2.08, 2.93, 9.93], [-4.16, 1.47, 10.03], [-4.16, 5.87, 12.13], [-2.08, 4.38, 12.07], [-2.08, 2.94, 14.17], [-4.16, 1.47, 14.17], [-4.16, 0.0, 16.25], [-2.08, 4.41, 16.25], [-2.08, 2.94, 18.33], [-4.16, 1.47, 18.33], [-4.16, 0.0, 20.41], [-2.08, 4.41, 20.41], [-2.08, 2.94, 22.5], [-4.16, 1.47, 22.5], [-4.13, 5.81, 24.48], [-2.05, 4.36, 24.66], [-2.09, 2.91, 26.84], [-4.18, 1.55, 26.42], [-4.28, 5.85, 28.31], [-2.35, 4.39, 28.99], [-0.0, 5.47, 8.37], [-10.41, 4.23, 7.71], [-10.4, 2.93, 9.93], [-12.48, 1.47, 10.03], [-12.48, 5.87, 12.13], [-10.4, 4.38, 12.07], [-10.41, 2.94, 14.17], [0.0, 1.47, 14.17], [0.0, 0.0, 16.25], [-10.41, 4.41, 16.25], [-10.41, 2.94, 18.33], [0.0, 1.47, 18.33], [0.0, 0.0, 20.41], [-10.41, 4.41, 20.41], [-10.41, 2.94, 22.5], [0.0, 1.47, 22.5], [-0.0, 5.89, 24.57], [-10.45, 4.36, 24.66], [-10.42, 2.91, 26.84], [-0.01, 1.39, 26.71], [-0.01, 5.6, 28.68], [-10.16, 4.4, 28.98], [-4.71, 5.52, 52.77], [-3.15, 3.79, 51.5], [-4.71, 1.8, 50.75], [-3.15, 4.77, 49.19], [-4.71, 0.78, 48.26], [-3.15, 2.66, 47.29], [-4.71, 5.61, 45.84], [-3.15, 3.71, 44.87], [-4.71, 1.81, 43.91], [-3.15, 4.75, 42.46], [-4.71, 0.77, 41.49], [-3.15, 2.66, 40.52], [-4.71, 5.61, 39.07], [-3.15, 3.71, 38.1], [-4.71, 1.81, 37.14], [-3.15, 4.75, 35.69], [-4.72, 0.75, 34.7], [-3.16, 2.67, 33.74], [-4.69, 5.56, 32.27], [-3.04, 3.69, 31.27], [-4.64, 1.81, 30.43], [-7.83, 5.52, 52.77], [-6.27, 3.79, 51.5], [-7.83, 1.8, 50.75], [-6.27, 4.77, 49.19], [-7.83, 0.78, 48.26], [-6.27, 2.66, 47.29], [-7.83, 5.61, 45.84], [-6.27, 3.71, 44.87], [-7.83, 1.81, 43.91], [-6.27, 4.75, 42.46], [-7.83, 0.77, 41.49], [-6.27, 2.66, 40.52], [-7.83, 5.61, 39.07], [-6.27, 3.71, 38.1], [-7.83, 1.81, 37.14], [-6.27, 4.75, 35.69], [-7.83, 0.75, 34.7], [-6.27, 2.66, 33.72], [-7.85, 5.56, 32.28], [-6.27, 3.69, 31.21], [-7.9, 1.81, 30.43], [-10.95, 5.52, 52.77], [-9.39, 3.79, 51.5], [-10.95, 1.8, 50.75], [-9.39, 4.77, 49.19], [-10.95, 0.78, 48.26], [-9.39, 2.66, 47.29], [-10.95, 5.61, 45.84], [-9.39, 3.71, 44.87], [-10.95, 1.81, 43.91], [-9.39, 4.75, 42.46], [-10.95, 0.77, 41.49], [-9.39, 2.66, 40.52], [-10.95, 5.61, 39.07], [-9.39, 3.71, 38.1], [-10.95, 1.81, 37.14], [-9.39, 4.75, 35.69], [-10.94, 0.77, 34.74], [-9.38, 2.67, 33.74], [-10.97, 5.58, 32.36], [-9.5, 3.69, 31.27], [-11.02, 1.74, 30.44], [-1.59, 5.52, 52.77], [-0.03, 3.79, 51.5], [-1.59, 1.8, 50.75], [-0.03, 4.77, 49.19], [-1.59, 0.78, 48.26], [-0.03, 2.66, 47.29], [-1.59, 5.61, 45.84], [-0.02, 3.71, 44.87], [-1.59, 1.81, 43.91], [-0.03, 4.75, 42.46], [-1.59, 0.77, 41.49], [-0.03, 2.66, 40.52], [-1.59, 5.61, 39.07], [-0.02, 3.71, 38.1], [-1.59, 1.81, 37.14], [-0.03, 4.75, 35.69], [-1.6, 0.77, 34.74], [-0.03, 2.65, 33.81], [-1.57, 5.58, 32.36], [-0.03, 3.64, 31.49], [-1.52, 1.74, 30.43]], "relaxed_positions_A": [[-8.33, 5.47, 8.37], [-6.24, 4.23, 7.71], [-6.24, 2.93, 9.93], [-8.32, 1.47, 10.03], [-8.32, 5.87, 12.13], [-6.24, 4.38, 12.07], [-6.24, 2.94, 14.17], [-8.32, 1.47, 14.17], [-8.32, 0.0, 16.25], [-6.24, 4.41, 16.25], [-6.24, 2.94, 18.33], [-8.32, 1.47, 18.33], [-8.32, 0.0, 20.41], [-6.24, 4.41, 20.41], [-6.24, 2.94, 22.5], [-8.32, 1.47, 22.5], [-8.37, 5.81, 24.48], [-6.25, 4.41, 24.6], [-6.25, 2.99, 26.74], [-8.32, 1.55, 26.42], [-8.23, 5.86, 28.32], [-6.26, 4.39, 28.91], [-4.16, 5.47, 8.37], [-2.08, 4.23, 7.71], [-2.08, 2.93, 9.93], [-4.16, 1.47, 10.03], [-4.16, 5.87, 12.13], [-2.08, 4.38, 12.07], [-2.08, 2.94, 14.17], [-4.16, 1.47, 14.17], [-4.16, 0.0, 16.25], [-2.08, 4.41, 16.25], [-2.08, 2.94, 18.33], [-4.16, 1.47, 18.33], [-4.16, 0.0, 20.41], [-2.08, 4.41, 20.41], [-2.08, 2.94, 22.5], [-4.16, 1.47, 22.5], [-4.13, 5.81, 24.49], [-2.05, 4.35, 24.67], [-2.09, 2.9, 26.86], [-4.18, 1.54, 26.42], [-4.28, 5.86, 28.33], [-2.34, 4.39, 29.02], [-0.0, 5.47, 8.37], [-10.41, 4.23, 7.71], [-10.4, 2.93, 9.93], [-12.48, 1.47, 10.03], [-12.48, 5.87, 12.13], [-10.4, 4.38, 12.07], [-10.41, 2.94, 14.17], [0.0, 1.47, 14.17], [0.0, 0.0, 16.25], [-10.41, 4.41, 16.25], [-10.41, 2.94, 18.33], [0.0, 1.47, 18.33], [0.0, 0.0, 20.41], [-10.41, 4.41, 20.41], [-10.41, 2.94, 22.5], [0.0, 1.47, 22.5], [-0.01, 5.88, 24.56], [-10.45, 4.35, 24.67], [-10.42, 2.9, 26.86], [-0.01, 1.38, 26.71], [-0.01, 5.56, 28.65], [-10.17, 4.38, 29.01], [-4.71, 5.52, 52.78], [-3.15, 3.8, 51.5], [-4.71, 1.81, 50.76], [-3.15, 4.77, 49.2], [-4.71, 0.79, 48.27], [-3.15, 2.67, 47.3], [-4.71, 5.61, 45.85], [-3.14, 3.71, 44.88], [-4.71, 1.81, 43.91], [-3.15, 4.76, 42.47], [-4.71, 0.77, 41.5], [-3.15, 2.67, 40.53], [-4.71, 5.61, 39.08], [-3.14, 3.71, 38.11], [-4.71, 1.81, 37.15], [-3.15, 4.76, 35.7], [-4.71, 0.76, 34.72], [-3.16, 2.67, 33.76], [-4.69, 5.56, 32.3], [-3.04, 3.68, 31.33], [-4.65, 1.8, 30.46], [-7.83, 5.52, 52.78], [-6.27, 3.8, 51.5], [-7.83, 1.81, 50.76], [-6.27, 4.77, 49.2], [-7.83, 0.79, 48.27], [-6.27, 2.67, 47.3], [-7.83, 5.61, 45.85], [-6.27, 3.71, 44.88], [-7.83, 1.81, 43.91], [-6.27, 4.76, 42.47], [-7.83, 0.77, 41.5], [-6.27, 2.67, 40.53], [-7.83, 5.61, 39.08], [-6.27, 3.71, 38.11], [-7.83, 1.81, 37.15], [-6.27, 4.76, 35.7], [-7.82, 0.76, 34.72], [-6.27, 2.67, 33.73], [-7.85, 5.56, 32.3], [-6.27, 3.68, 31.26], [-7.89, 1.8, 30.45], [-10.95, 5.52, 52.78], [-9.39, 3.8, 51.5], [-10.95, 1.81, 50.76], [-9.39, 4.77, 49.2], [-10.95, 0.79, 48.27], [-9.39, 2.67, 47.3], [-10.95, 5.61, 45.85], [-9.39, 3.71, 44.88], [-10.95, 1.81, 43.91], [-9.39, 4.76, 42.47], [-10.95, 0.77, 41.5], [-9.39, 2.67, 40.53], [-10.95, 5.61, 39.08], [-9.39, 3.71, 38.11], [-10.95, 1.81, 37.15], [-9.39, 4.76, 35.7], [-10.94, 0.77, 34.74], [-9.38, 2.67, 33.76], [-10.96, 5.61, 32.35], [-9.49, 3.67, 31.32], [-11.01, 1.76, 30.4], [-1.59, 5.52, 52.78], [-0.02, 3.8, 51.5], [-1.58, 1.81, 50.76], [-0.03, 4.77, 49.2], [-1.59, 0.79, 48.27], [-0.03, 2.67, 47.3], [-1.58, 5.61, 45.85], [-0.02, 3.71, 44.88], [-1.58, 1.81, 43.91], [-0.03, 4.76, 42.47], [-1.59, 0.77, 41.5], [-0.03, 2.67, 40.53], [-1.58, 5.61, 39.08], [-0.02, 3.71, 38.11], [-1.58, 1.81, 37.15], [-0.03, 4.76, 35.7], [-1.6, 0.77, 34.75], [-0.03, 2.66, 33.8], [-1.57, 5.61, 32.35], [-0.03, 3.66, 31.48], [-1.53, 1.76, 30.39]], "largest_force_eV_per_A": 0.044}, "run_times": ["structure search with the learned potential PET-MAD and D3 (150 atoms): 159 s on 16 vCPUs (Intel Xeon).", "r²SCAN+rVV10 potentials and edges of a bulk crystal in our DFT code, 2 runs (2 to 6 atoms): 4 to 13 s each on 16 vCPUs (AMD EPYC, Intel Xeon).", "HSE06 band edges of a bulk crystal in our DFT code, 2 runs (2 to 6 atoms): 11 to 19 s each on 16 vCPUs (AMD EPYC, Intel Xeon).", "r²SCAN+rVV10 relaxation of a slab in our DFT code, 3 runs (66 to 150 atoms): 59 to 1,267 s each on 16 vCPUs (AMD EPYC, Intel Xeon).", "r²SCAN+rVV10 single point of a slab in our DFT code, 3 runs (66 to 150 atoms): 30 to 351 s each on 16 vCPUs (AMD EPYC)."]}